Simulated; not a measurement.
{"material": "amorphous Si₇₁Al₂₂Ti₇ oxynitride with 14% N", "family": "silicate, aluminate and oxynitride glasses", "design": {"Al": 22, "Mg": 0, "Sr": 0, "La": 0, "Y": 0, "Sc": 0, "Ta": 0, "Ti": 7, "nitrogen": 14}, "nominal_atomic_percent": {"Si": 25.67, "Al": 7.95, "Ti": 2.53, "O": 54.91, "N": 8.94}, "method": "One small cell of this glass, which a learned potential quenched from the melt. r²SCAN in the DFT code relaxed the atoms without spin, in a cell whose volume the potential had set, and HSE06 was run on the result. A gap lies between a cell's highest filled and lowest empty levels at Γ, so tail and defect states count. The formation energy is from the elements' crystals and O₂ and N₂ molecules, with no correction. The quench is many orders of magnitude faster than any real melt's, and the glass has no hydrogen or pores, so a deposited film may be denser or lighter. This composition may crystallise, unmix or lose nitrogen when it is really melted.", "check_against_measurements": "None of these values has been checked against measurements.", "atoms_in_the_cell": {"Al": 7, "N": 7, "O": 44, "Si": 20, "Ti": 2}, "shows_crystalline_order": false, "formation_energy_ev_per_atom": -2.623, "r2scan_gap_ev": 3.497, "hse06_gap_ev": 4.75, "relaxation": {"converged": true, "steps": 5, "energy_change_ev": -0.1, "largest_force_left_ev_per_angstrom": 0.054}, "structure_from_the_learned_potential": {"cubic_cell_side_angstrom": 10.302, "positions_angstrom": {"Al": [[8.885, 1.266, 1.253], [3.746, 6.905, 9.536], [7.453, 2.39, 9.588], [7.359, 4.885, 6.666], [6.774, 8.415, 3.118], [3.638, 9.629, 10.15], [9.797, 0.515, 8.802]], "N": [[2.223, 8.324, 6.535], [3.005, 6.099, 7.931], [6.659, 10.259, 3.231], [5.159, 6.096, 0.104], [4.22, 3.573, 9.634], [2.27, 5.609, 0.025], [9.043, 1.459, 3.082]], "O": [[8.174, 6.39, 6.518], [2.545, 8.061, 0.311], [3.598, 0.871, 9.307], [2.605, 6.816, 2.6], [1.504, 1.842, 3.145], [6.608, 9.594, 7.565], [0.367, 9.694, 7.928], [6.818, 4.575, 5.021], [1.638, 2.922, 10.264], [4.136, 1.63, 2.624], [3.356, 8.965, 4.053], [7.3, 1.163, 5.675], [6.048, 4.923, 7.866], [4.899, 7.588, 6.671], [3.648, 2.634, 7.183], [9.802, 6.302, 4.31], [4.369, 10.146, 6.644], [5.91, 1.836, 8.199], [7.761, 7.98, 4.438], [0.559, 7.09, 8.331], [2.088, 1.146, 5.774], [8.313, 4.793, 2.73], [0.189, 2.155, 8.129], [0.268, 3.954, 3.335], [9.752, 0.249, 0.186], [0.286, 6.209, 1.774], [6.721, 2.606, 3.41], [8.185, 1.187, 8.293], [7.104, 7.397, 1.701], [5.839, 4.972, 2.492], [0.391, 4.619, 8.782], [8.723, 3.741, 7.035], [9.9, 8.208, 6.013], [4.793, 9.789, 1.111], [3.199, 3.202, 4.577], [4.409, 8.575, 8.922], [5.091, 7.396, 2.939], [9.228, 2.771, 0.01], [2.989, 3.839, 1.955], [6.881, 3.928, 10.037], [3.438, 6.444, 4.992], [7.134, 1.353, 0.715], [9.962, 2.199, 5.3], [1.321, 3.661, 6.434]], "Si": [[2.87, 3.956, 0.344], [3.349, 6.996, 6.534], [5.851, 6.382, 1.652], [2.952, 2.633, 3.062], [6.949, 0.859, 7.243], [7.523, 1.245, 3.974], [9.819, 5.361, 3.001], [0.047, 2.362, 3.698], [5.116, 8.959, 7.468], [8.833, 7.195, 5.32], [6.934, 4.253, 3.466], [2.584, 2.696, 5.99], [0.272, 3.172, 9.474], [10.11, 3.044, 6.668], [0.651, 8.304, 7.218], [4.257, 2.175, 8.608], [5.621, 4.702, 9.422], [3.613, 7.407, 3.688], [1.506, 5.82, 8.696], [1.785, 6.746, 1.236]], "Ti": [[2.895, 9.833, 5.621], [5.632, 0.82, 1.924]]}}, "structure_relaxed_by_dft": {"cubic_cell_side_angstrom": 10.302, "positions_angstrom": {"Al": [[8.896, 1.261, 1.245], [3.744, 6.881, 9.54], [7.455, 2.374, 9.6], [7.359, 4.929, 6.671], [6.788, 8.408, 3.113], [3.635, 9.619, 10.152], [9.795, 0.512, 8.808]], "N": [[2.236, 8.32, 6.54], [3.009, 6.089, 7.931], [6.644, 10.27, 3.207], [5.172, 6.087, 0.104], [4.223, 3.557, 9.636], [2.268, 5.613, 0.014], [9.035, 1.458, 3.08]], "O": [[8.179, 6.433, 6.555], [2.546, 8.052, 0.31], [3.585, 0.863, 9.304], [2.62, 6.801, 2.596], [1.493, 1.838, 3.131], [6.595, 9.583, 7.556], [0.392, 9.713, 7.929], [6.845, 4.61, 5.02], [1.623, 2.934, 10.276], [4.112, 1.642, 2.59], [3.366, 8.945, 4.073], [7.278, 1.165, 5.676], [6.048, 4.923, 7.882], [4.907, 7.572, 6.663], [3.641, 2.627, 7.179], [9.768, 6.299, 4.329], [4.362, 10.141, 6.646], [5.901, 1.832, 8.203], [7.75, 8.005, 4.454], [0.556, 7.103, 8.321], [2.084, 1.136, 5.759], [8.316, 4.793, 2.727], [0.187, 2.159, 8.137], [0.268, 3.963, 3.356], [9.806, 0.263, 0.193], [0.295, 6.216, 1.785], [6.706, 2.613, 3.409], [8.169, 1.169, 8.299], [7.13, 7.378, 1.712], [5.848, 4.969, 2.489], [0.389, 4.631, 8.764], [8.737, 3.772, 7.01], [9.908, 8.238, 5.998], [4.822, 9.786, 1.091], [3.201, 3.2, 4.574], [4.394, 8.562, 8.916], [5.101, 7.387, 2.94], [9.224, 2.783, 0.006], [2.973, 3.849, 1.954], [6.87, 3.902, 10.066], [3.437, 6.419, 4.989], [7.154, 1.328, 0.714], [9.969, 2.196, 5.304], [1.329, 3.666, 6.424]], "Si": [[2.868, 3.955, 0.341], [3.36, 6.978, 6.524], [5.87, 6.374, 1.653], [2.941, 2.635, 3.058], [6.935, 0.851, 7.244], [7.505, 1.262, 3.969], [9.807, 5.369, 3.024], [0.038, 2.364, 3.704], [5.11, 8.946, 7.463], [8.826, 7.216, 5.335], [6.943, 4.267, 3.475], [2.576, 2.684, 5.981], [0.258, 3.187, 9.47], [10.115, 3.057, 6.667], [0.649, 8.32, 7.215], [4.248, 2.162, 8.598], [5.63, 4.692, 9.435], [3.629, 7.391, 3.692], [1.495, 5.834, 8.686], [1.783, 6.731, 1.248]], "Ti": [[2.889, 9.821, 5.624], [5.627, 0.831, 1.902]]}}, "run_times": ["a learned potential's quench at 7 K/ps in LAMMPS, 4 melts to a run, 4 runs (401 atoms): 4,087 to 4,168 s each on 4 vCPUs (AMD EPYC).", "a learned potential's quench of 6 small cells in LAMMPS (80 atoms): 190 s on 4 vCPUs (AMD EPYC).", "r²SCAN relaxation, 6 runs (78 to 83 atoms): 17 to 73 s each on 16 vCPUs (AMD EPYC).", "r²SCAN single point, 6 runs (78 to 83 atoms): 5 to 17 s each on 16 vCPUs (AMD EPYC, Intel Xeon).", "HSE06 single point, 6 runs (78 to 83 atoms): 13 to 59 s each on 16 vCPUs (AMD EPYC, Intel Xeon)."]}